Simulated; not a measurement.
{"material": "P6/mmm SrPd₅(10-10) on Cmcm KCuO₂(010)", "family": "metals on semiconductors and insulators", "design": {"substrate": "KCuO2", "film": "SrPd5", "fit": 1}, "method": "One abrupt interface between two stoichiometric slabs in vacuum, at 0 K, with the film strained to the substrate. Indices are on the axes of each space group's standard setting. Each crystal was relaxed beforehand in r²SCAN+rVV10 in VASP. The learned potential PET-MAD ranked its faces and endings, and with D3 chose the arrangement, and but for magnetic metals and some other magnets set the film's thinning and inner displacements and each slab's far face, which DFT holds as they are. r²SCAN+rVV10 in our DFT code (PAW, 480 eV, dipole correction) relaxed up to 6 Å on each side of the interface, and the same atoms of each slab alone, for up to three pairs of endings. The values are those of the pair with the highest work of separation less the cost of its two cuts, which is the potential's less what the bare slabs gain in DFT. Band edges are those of the unstrained bulk crystals in HSE06, plus any spin–orbit shift from r²SCAN in VASP, lined up by the atoms' potentials in each slab's middle, and followed to the interface along any field there.", "check_against_measurements": {"summary": "The barriers were compared with published measurements on 249 pairs, whatever face was measured and with a pair's two barriers related by its measured gap, and were 0.45 eV off for electrons and 0.53 for holes (root mean square), with the largest misses on wide gaps. Their differences between two substrates under one metal beat predicting none, though for electrons only narrowly without the gaps of over 5 eV, but those between two metals on one substrate didn't: they were 0.44 eV off against 0.38, though 70% of those measured at 0.2 eV or more had the right sign. The works were compared with those of 62 pairs, mostly from liquid drops on ceramics or glass and then raised by 28% (the median by which the solid metals' calculated surface energies exceed their liquids' measured surface tensions), and were 0.76 J/m² too high on average, most of all on nitrides, SiC and diamond, and their differences were worse than predicting none (1.04 against 0.54 J/m²). The dipole is unchecked. Where two metals' barriers were calculated to differ by 0.65 eV or more, the measured difference was typically a third of that, so a ranking of metals is the calculation's, and may not hold in real contacts. The 25 electron barriers that were calculated at 0.6 eV or less, with 1.5 eV or more for holes, were 0.5 eV too low on average. About a fifth of the library was added after this comparison: most of its magnets, ordered alloys and semimetals, every crystal of over 24 atoms, and those with Pr, Nd or a noble gas. Eleven electron barriers with those metals, seven of them Cr's, were then 0.77 eV off, or 0.43 without Cr on BN, which was 2.2 eV too low. Three more were stopped unfinished.", "properties": {"electron barrier": {"bar": "missed, with an error in a change of substrate of 0.63 eV, against a bar of 0.40 and 1.31 for predicting no change", "least_change_taken_as_resolved": "0.65 eV"}, "hole barrier": {"bar": "missed, with an error in a change of substrate of 0.80 eV, against a bar of 0.40 and 1.71 for predicting no change", "least_change_taken_as_resolved": "0.8 eV"}}, "failed": {"a barrier's change between two metals on one substrate": "an error of 0.44 eV, against a bar of 0.40 and 0.38 for predicting no change", "work of separation": "an error in a change of 1.04 J/m², against a bar of 0.45 and 0.54 for predicting no change"}}, "known_limit": "Against measurements of liquid metals on crystals with a gap, this method's works of separation did worse than predicting no change. They are those of ideal, clean faces, and can be many times the measured ones, above all on diamond, SiC and nitrides. Our DFT code often warns that a k-mesh, which is shifted off Γ, lacks the crystal's symmetry. For 107 bulk crystals with that warning, the HSE06 gaps were within 0.1 eV of VASP's. Its effect on the slabs is untested.", "warnings": ["Nothing tests how far the two crystals would react in time, or whether this interface could be grown. Other faces, endings or oxygen contents can give very different values."], "substrate": {"formula": "KCuO2", "space_group": "Cmcm", "lattice_lengths_A": [4.301, 11.591, 5.406], "face": "(010)", "cells_in_the_ending": 1, "outer_planes_before_relaxing": "K, O₂ at 1.1 Å, Cu₂ at 2.3 Å", "on_the_relaxed_bare_face": "each element's outermost atom lies at a depth of 0.0 Å for K, 0.9 Å for O and 2.1 Å for Cu", "hse06_gap_eV": 2.94, "r2scan_rvv10_gap_without_spin_orbit_coupling_eV": 1.23, "spin_orbit_coupling_included": true, "bare_ionisation_energy_eV": 4.3, "bare_electron_affinity_eV": 1.36}, "film": {"formula": "SrPd5", "space_group": "P6/mmm", "lattice_lengths_A": [5.387, 5.387, 4.39], "face": "(10-10)", "cells_in_the_ending": 1, "outer_planes_before_relaxing": "SrPd, Pd at 1.6 Å, Pd₂ at 2.3 Å", "on_the_relaxed_bare_face": "each element's outermost atom lies at a depth of 0.0 Å for Pd and 0.2 Å for Sr", "note": "The lattice lengths are the unstrained crystal's, and the bare levels the strained film's.", "bare_work_function_eV": 3.1}, "fit": "1 cell of SrPd₅(10-10) on 1 of KCuO₂(010), with [0001] along [100], in 23.3 Å² and 50 atoms; the film is strained by +0.4% and −2.0% in the plane and +1.2% along its normal", "values": {"electron_barrier_eV": 0.66, "hole_barrier_eV": 2.28, "work_of_separation_J_per_m2": 0.9, "shortest_distance_across_A": 2.33, "interface_dipole_eV": 1.08}, "standard_errors": {}, "definitions": {"electron_barrier_eV": "The substrate's conduction edge less the Fermi level.", "hole_barrier_eV": "The Fermi level less the substrate's valence edge.", "work_of_separation_J_per_m2": "The energy to part the interface into two relaxed slabs, with the film still strained.", "shortest_distance_across_A": "The shortest distance between an atom of the substrate and one of the film.", "interface_dipole_eV": "How far joining raises the film's levels against the substrate's, from where a common vacuum level puts them."}, "search": ["the learned potential PET-MAD, with D3's dispersion, relaxed 32 placings of 2 pairs of endings, and has a work of separation of 0.89 J/m² for this one", "KCuO₂ ends, before relaxing and in one cell of its face, in K, O₂ at 1.1 Å, Cu₂ at 2.3 Å", "SrPd₅ ends, before relaxing and in one cell of its face, in SrPd, Pd at 1.6 Å, Pd₂ at 2.3 Å"], "other_endings": ["in the same DFT with SrPd₅ ending in Pd, Pd₂ at 0.8 Å, Pd at 1.6 Å, which ranks 0.19 J/m² behind: electron barrier 1.10 eV, hole barrier 1.85 eV, dipole +2.87 eV and work of separation 0.70 J/m², with a bare work function of 5.32 eV for SrPd₅ and Pd–O nearest across (its joined cell's furthest atom, of K, moved 0.49 Å)"], "bonding": "shortest distance across 2.33 Å (Pd–O, the film's atom first); contacts within 1.17 times their covalent radii and 0.7 Å of both atoms' shortest: Pd–O 8.6 per nm² at 2.33–2.34 Å, Sr–O 8.6 per nm² at 2.59–2.60 Å, Pd–K 4.3 per nm² at 2.79 Å", "structure": {"cell_A": [[4.301, 0.0, 0.0], [0.0, 5.406, 0.0], [0.0, 0.0, 50.4]], "symbols": "K O O Cu Cu O O K K O O Cu Cu O O K K O O Cu Cu O O K K O O Cu Cu O O K Pd Pd Pd Pd Sr Pd Pd Pd Pd Pd Sr Pd Pd Pd Pd Pd Sr Pd", "substrate_atoms": 32, "positions_from_the_learned_potential_A": [[2.16, 1.35, 7.65], [0.0, 2.68, 8.56], [0.01, 0.03, 8.56], [0.0, 4.06, 9.74], [0.0, 1.35, 9.82], [4.3, 2.73, 11.0], [0.0, 5.38, 11.0], [2.16, 4.05, 12.08], [0.0, 1.35, 13.25], [2.15, 2.68, 14.34], [2.15, 0.03, 14.34], [2.15, 4.05, 15.53], [2.15, 1.35, 15.59], [2.15, 2.73, 16.78], [2.15, 5.38, 16.78], [0.0, 4.05, 17.87], [2.15, 1.35, 19.04], [0.0, 2.68, 20.13], [0.0, 0.03, 20.13], [4.3, 4.05, 21.33], [0.0, 1.35, 21.39], [0.0, 2.73, 22.58], [0.0, 5.38, 22.58], [2.15, 4.05, 23.67], [4.3, 1.35, 24.78], [2.18, 2.67, 25.96], [2.18, 0.04, 25.96], [1.97, 4.06, 27.11], [2.07, 1.35, 27.25], [1.91, 2.71, 28.53], [1.9, 0.0, 28.53], [4.09, 4.05, 28.48], [0.05, 1.37, 42.75], [2.2, 0.04, 42.09], [2.2, 2.7, 42.09], [0.05, 4.07, 41.44], [0.05, 1.37, 39.77], [2.2, 4.07, 39.77], [0.05, 4.07, 38.2], [2.2, 2.72, 37.43], [2.2, 0.02, 37.43], [0.05, 1.37, 36.64], [0.06, 4.07, 35.09], [2.2, 1.37, 35.09], [0.05, 1.37, 33.5], [2.2, 0.02, 32.76], [2.2, 2.72, 32.75], [0.03, 4.07, 32.03], [0.54, 1.36, 30.31], [2.15, 4.08, 30.48]], "relaxed_positions_A": [[2.16, 1.35, 7.65], [0.0, 2.68, 8.56], [0.01, 0.03, 8.56], [0.0, 4.06, 9.74], [0.0, 1.35, 9.82], [4.3, 2.73, 11.0], [0.0, 5.38, 11.0], [2.16, 4.05, 12.08], [0.0, 1.35, 13.25], [2.15, 2.68, 14.34], [2.15, 0.03, 14.34], [2.15, 4.05, 15.53], [2.15, 1.35, 15.59], [2.15, 2.73, 16.78], [2.15, 5.38, 16.78], [0.0, 4.05, 17.87], [2.15, 1.35, 19.04], [0.0, 2.68, 20.13], [0.0, 0.03, 20.13], [4.3, 4.05, 21.33], [0.0, 1.35, 21.39], [0.0, 2.73, 22.58], [0.0, 5.38, 22.58], [2.15, 4.05, 23.67], [4.27, 1.35, 24.82], [2.13, 2.63, 25.95], [2.13, 0.08, 25.95], [1.98, 4.06, 27.06], [2.07, 1.36, 27.26], [1.95, 2.71, 28.55], [1.95, 0.0, 28.55], [4.12, 4.06, 28.45], [0.06, 1.36, 42.74], [2.21, 0.03, 42.08], [2.21, 2.7, 42.07], [0.06, 4.07, 41.43], [0.05, 1.37, 39.76], [2.21, 4.07, 39.75], [0.06, 4.07, 38.19], [2.21, 2.72, 37.42], [2.21, 0.01, 37.42], [0.06, 1.37, 36.63], [0.07, 4.07, 35.09], [2.21, 1.37, 35.07], [0.06, 1.37, 33.51], [2.21, 0.02, 32.72], [2.21, 2.71, 32.72], [0.05, 4.07, 32.04], [0.55, 1.36, 30.27], [2.17, 4.07, 30.44]], "largest_force_eV_per_A": 0.018}, "run_times": ["structure search with the learned potential PET-MAD and D3 (50 atoms): 157 s on 16 vCPUs (AMD EPYC).", "r²SCAN+rVV10 potentials and edges of a bulk crystal in our DFT code (8 atoms): 5 s on 16 vCPUs (AMD EPYC).", "HSE06 band edges of a bulk crystal in our DFT code (8 atoms): 12 s on 16 vCPUs (AMD EPYC).", "r²SCAN+rVV10 relaxation of a slab in our DFT code, 5 runs (18 to 50 atoms): 32 to 284 s each on 16 vCPUs (AMD EPYC, Intel Xeon).", "r²SCAN+rVV10 single point of a slab in our DFT code, 5 runs (18 to 50 atoms): 27 to 175 s each on 16 vCPUs (Intel Xeon)."]}